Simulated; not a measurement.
{"formula": "Ca3ScRhO6", "space_group": "R-3c", "property": "effective masses", "method": {"name": "r²SCAN without spin–orbit coupling or phonons, as the bare bands' conductivity masses, averaged over each edge's carriers at 300 K", "program": "The DFT code and BoltzTraP2 26.3.1"}, "notes": ["A carrier's mass is the harmonic mean over directions.", "The distance to the next band is the least at one k-point, among the states within 0.1 eV of the edge.", "Coordinates of k are in the reciprocal axes of the conventional cell.", "The remaining notes are on the crystal's structure and ground state.", "In our tests on compounds of Rh, Ir, Pd, Pt or Au with oxygen or a halogen, the gap in r²SCAN was typically 30 to 50% narrower than HSE06's, which may itself be too wide."], "caution": "Some of these results are doubtful; see the notes after them.", "values": {"electron_mass_mₑ": 5.7, "electron_masses_by_direction_mₑ": {"in the ab plane": 6.6, "along c": 4.6}, "electron_density_of_states_mass_mₑ": 15, "effective_density_of_conduction_states_at_300_K_per_cm3": 1.5e+21, "conduction_bottom_at": "near k = (0.46, 0, 0.24)", "distance_to_the_next_conduction_band_eV": 0.0, "hole_mass_mₑ": 2.2, "hole_masses_by_direction_mₑ": {"in the ab plane": 3.4, "along c": 1.3}, "hole_density_of_states_mass_mₑ": 2.3, "effective_density_of_valence_states_at_300_K_per_cm3": 8.9e+19, "valence_top_at": "Γ", "distance_to_the_next_valence_band_eV": 0.08}, "structure": {"cell": {"a": 9.237, "c": 10.813}, "sites": [["Ca", "18e", 0.3682, 0, 0.25], ["Sc", "6a", 0, 0, 0.25], ["Rh", "6b", 0, 0, 0], ["O", "36f", 0.0227, 0.1821, 0.382]], "relaxed_in": "r²SCAN", "starting_structure": "a guess, made by putting other elements into another crystal's structure, and relaxing or resizing it with learned potentials"}, "ground_state": {"method": "r²SCAN", "program": "dft", "energy_above_hull_meV_per_atom": 0, "magnetic_order": "none"}, "notes_on_the_results": {"on_the_method": {"known_error": "We have no test on bands as narrow as its electrons', whose masses depend strongly on the functional, and whose real carriers often hop as small polarons."}}, "run_times": {"this_property": ["r²SCAN single point with band energies, 2 runs (22 atoms, 54 k-points): 9 s (bands at 1 k-point) and 19 s (bands at 28 k-points) on 4 vCPUs (AMD EPYC).", "r²SCAN single point with band energies, 4 runs (22 atoms, 54 k-points): from 14 s (bands at 172 k-points) to 24 s (bands at 320 k-points) on 16 vCPUs (AMD EPYC), summing to 74 s.", "BoltzTraP2, band interpolation and Boltzmann transport (22 atoms, 9 bands, 425 irreducible k-points): 7 s on 4 vCPUs (AMD EPYC).", "Together these used 22 vCPU-minutes."]}}